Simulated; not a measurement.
{"reaction": "IrH(CO)3 + HI → IrH2I(CO)3", "what": "Oxidative addition in the gas: the metal inserts into the I–H bond of HI.", "about": "One reaction of two uncharged molecules in the gas. The first is a precursor for atomic layer or chemical vapour deposition, a fragment of one or the product of its earlier exchanges, and the other a co-reactant, etchant, by-product or radical that it may meet. Such reactions run where doses overlap, and are only analogues of those on a surface. The reaction was listed by rule, so the same pair may react faster in another way, and its molecules may never have been made. Each is taken as a monomer, though some, such as BH3 and many of Al's, dimerise. Formulas show which atoms are joined, and no multiple bonds.", "method": {"program": "PySCF 2.15.1, in Gaussian basis sets with density fitting. Elements beyond Kr have scalar-relativistic core potentials, and lighter ones no relativity.", "search": "The learned potential OrbMol-v2 searched each molecule's shapes, conformers and spins. It sought the path from random guesses with the bonds half made, and by drawing the free molecules together, and followed each saddle down on both sides. Isomers of one complex are taken to interconvert freely.", "structures": "The lowest few forms of each molecule and the lowest path's saddles were relaxed in ωB97X-D3(BJ), in def2-TZVP with def2-SVP on C and H. So were that path's intermediates, and the reactants' complex and the deepest one where the potential binds them by over 34 kJ/mol, in one whole spin. That functional also gave the harmonic vibrations (by finite differences), the dipoles, the Mayer bond orders and the Hirshfeld charges, whose free atoms are spherical, spin-restricted Hartree–Fock ones.", "energies": "Single points on those structures in def2-TZVPD, with no counterpoise correction. ωB97M-V is the main method, and each molecule has the spin that is lowest in it. Open shells are unrestricted, and so is a singlet saddle, pair's complex or molecule with a partly filled d shell, where ωB97X-D3(BJ) finds that lower. Those states were tested for stability only in that functional, from which the others start. The d⁰ molecules of Cr, Ru and Os were tested too, unless a doubt says otherwise, but are taken as open shells only where all four functionals prefer that by 8 kJ/mol or more, since exact exchange favours it. Other singlet molecules are restricted and untested. r²SCAN has no exact exchange, and usually puts barriers too low. Spin–orbit coupling is left out, but for the levels of free O, OH and halogen atoms, which are from separate first-order PBE0 runs in our DFT code.", "CCSD(T)": "On restricted Hartree–Fock orbitals with a frozen core, in def2-TZVPP, plus MP2's change on going to def2-QZVPP. It isn't extrapolated to a complete basis. Transition metals' outer s and p shells, and the d shells of Ga to Br and In to I, are correlated in these valence bases with no counterpoise correction, which overbinds their saddles and complexes (by up to 26 kJ/mol, or 39%, in a few tests in MP2).", "thermal_terms": "Ideal gases at 1 bar, of rigid rotors with unscaled harmonic vibrations, each in one conformer. The entropy of modes under about 100 cm⁻¹ is damped by Grimme's formula. All the methods share these terms.", "rates": "Transition-state theory from the free reactants over each saddle, with Eckart's tunnelling. That is in series with their meeting, as hard spheres 5 Å across, and with the products' parting, by detailed balance with such a meeting (or for a single product, with its falling apart at kT/h). They're forward rates, in the limit of high pressure, with any complex in a steady state. An error of 10 kJ/mol changes one eightfold at 300 °C. The shared entropies' error can be tenfold too, and isn't in the spread."}, "known_errors": ["Against measurements on small molecules, ωB97M-V missed three of our five marks. Its reaction enthalpies are off by 7 kJ/mol on average (8%) in 27 cases with no transition metal, which passed, and by 20 (24%) in 14 with one, which missed. Its 16 rates of abstraction are off threefold on average, which passed. Its 12 other rates are off twentyfold, and their changes between like cases by 106%, which missed. The worst are its only two of transition metals: Ti(NMe2)4 with NH3 is ten million times too slow, for no known reason, and Fe(CO)4 with H2, which changes spin, 20,000 times too fast. Its 20 activation energies are off by 7 kJ/mol (42%), which missed. In that order CCSD(T), which lacks that Ti case, is off by 6%, 16%, elevenfold, eightfold and 21%. Four more cases have no calculated rate. Nearly all the rates are of silanes and germanes, and none is of Mo, W, Ru, Rh or Ir, nor of an exchange between centres, a silylation, an addition to an oxo or a transfer of O.", "In 47 random cases with a rate, most of them small, a separate search from other random starts gave one over ten times higher in 1 (2%), by 300,000 times, and over ten times lower in 2.", "DFT refines only the potential's lowest saddle for a stage, unless that fails. "], "molecules": {"IrH(CO)3": {"spin": "singlet", "charges_e": ["Ir -0.10"], "dipole_D": 0.53, "symmetry_number": 2}, "HI": {"spin": "singlet", "reacting_bonds": ["I–H 1.61 Å, order 0.99"], "charges_e": ["I -0.06"], "dipole_D": 0.51, "symmetry_number": 1}, "IrH2I(CO)3": {"spin": "singlet", "reacting_bonds": ["Ir–I 2.71 Å, order 0.58", "Ir–H 1.60 Å, order 0.78"], "charges_e": ["Ir +0.03"], "dipole_D": 3.83, "symmetry_number": 1}}, "the_parted_bond_in_the_product": "I–H 4.31 Å, order 0.11", "reaction_enthalpy_at_298_K_kJ_mol": {"ωB97M-V": -141.3, "PW6B95-D3(BJ)": -122.9, "PBE0-D3(BJ)": -134.3, "r²SCAN-D4": -130.1, "CCSD(T)": -141.0, "range": "18.4 kJ/mol, 14% of their mean size", "signs": "agree"}, "of_which_zero_point_kJ_mol": 14.4, "reaction_entropy_at_298_K_J_mol_K": -153.9, "ωB97M-V_reaction_free_energy_at_1_bar_kJ_mol": {"100 °C": -83.4, "200 °C": -67.2, "300 °C": -51.0, "400 °C": -34.9}, "paths": [{"whole_spin": "singlet", "tries": 192, "path": "The lowest found. A lower one may exist.", "stages": [{"saddle_between": "the reactants' complex and the product, by descents in DFT", "imaginary_mode_cm-1": "55i", "enthalpy_over_the_free_reactants_at_298_K_kJ_mol": {"ωB97M-V": -18.3, "PW6B95-D3(BJ)": -23.8, "PBE0-D3(BJ)": -35.2, "r²SCAN-D4": -42.2, "CCSD(T)": -29.8, "range": "23.9 kJ/mol, 80% of their mean size", "signs": "agree"}, "of_which_zero_point_kJ_mol": 3.4, "entropy_at_298_K_J_mol_K": -141.3, "parting": ["I–H 1.71 Å, order 0.78"], "forming": ["Ir–I 3.28 Å, order 0.18", "Ir–H 1.83 Å, order 0.23"], "charge_on_the_first_reactants_atoms_e": 0.07, "structure_Å": "Ir 0.00 0.00 0.00; C 0.18 -1.15 -1.51; O 0.36 -1.88 -2.36; C -1.94 -0.23 0.23; O -3.06 -0.36 0.34; C 0.44 0.53 1.83; O 0.77 0.77 2.89; H 1.61 0.16 -0.20; I -0.56 3.17 -0.64; H -0.01 1.58 -0.93"}]}], "rates": {"°C": [100, 200, 300, 400], "log10_rate_constant_cm3_per_molecule_and_s": {"ωB97M-V": [-11.3, -11.7, -12.0, -12.2], "PW6B95-D3(BJ)": [-10.6, -11.1, -11.5, -11.7], "PBE0-D3(BJ)": [-9.7, -10.1, -10.5, -10.9], "r²SCAN-D4": [-9.6, -9.7, -10.0, -10.4], "CCSD(T)": [-10.0, -10.5, -11.0, -11.3], "range": [1.7, 2.0, 2.0, 1.8]}, "ωB97M-V_log10_chance_per_collision": [-1.7, -2.2, -2.5, -2.7], "ωB97M-V_limited_at_300_°C_by": "a saddle", "ωB97M-V_tunnelling_factor_at_the_highest_saddle": [1.0, 1.0, 1.0, 1.0]}, "doubts": ["A single product has to lose its energy in collisions, so at a reactor's low pressure the rate can be far lower, or the product may fall apart in another way.", "Some of these results are doubtful; see the notes after them."], "notes_on_the_results": {"doubts": ["Its highest saddle lies below the free reactants in electronic energy, where transition-state theory overstates the rate. No barrier was sought on the way into the complex before it.", "The product's values are for its lowest isomer, whose new ligands are 175° apart. The path may end in a higher isomer that has them side by side, and no way between the two was sought."]}, "run_times": ["search over shapes, conformers and spins, with the learned potential OrbMol-v2, 3 runs (2 to 10 atoms): 7 to 53 s each on 4 vCPUs (AMD EPYC, Intel Xeon).", "ωB97X-D3(BJ) relaxations and vibrations, and single points in four functionals, in PySCF (8 atoms): 1,010 s on 16 vCPUs (AMD EPYC).", "ωB97X-D3(BJ) relaxations and vibrations, and single points in four functionals, in PySCF (2 atoms): 11 s on 4 vCPUs (AMD EPYC).", "ωB97X-D3(BJ) relaxations and vibrations, and single points in four functionals, in PySCF (10 atoms): 1,017 s on 8 vCPUs (AMD EPYC).", "search for a reaction's path, with the learned potential OrbMol-v2, 2 runs (10 atoms): 196 to 395 s each on 16 vCPUs (AMD EPYC).", "ωB97X-D3(BJ) saddle search and vibrations, and single points in four functionals, in PySCF (10 atoms): 2,279 s on 8 vCPUs (Intel Xeon).", "CCSD(T) in a triple-zeta basis, and MP2 in that and a quadruple-zeta one, in PySCF, 3 runs (8 to 10 atoms): 777 to 4,116 s each on 16 vCPUs (AMD EPYC, Intel Xeon).", "CCSD(T) in a triple-zeta basis, and MP2 in that and a quadruple-zeta one, in PySCF (2 atoms): 5 s on 4 vCPUs (AMD EPYC)."]}